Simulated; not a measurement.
{"formula": "Sr2Pd4Si3", "space_group": "Cmce", "property": "plasma frequency and Fermi velocity", "method": {"name": "r²SCAN", "program": "The DFT code and BoltzTraP2 26.3.1", "known_error": "In our tests on 28 metals, its plasma frequencies missed the measured ones by 13% in the median and were mostly too high, most of all in the magnets Fe and FeSn, at 1.7 and 2.6 times the measured."}, "notes": ["BoltzTraP2 interpolated the bands from 1994 irreducible k-points. The sums over the Fermi surface are at 300 K, without spin–orbit coupling. The plasma frequency is Drude's, unscreened. All electrons are taken to have one mean free path λ, which isn't calculated. Correlations that make electrons heavier are left out."], "structure": {"cell": {"a": 5.584, "b": 15.654, "c": 7.549}, "sites": [["Sr", "8f", 0, 0.1035, 0.4042], ["Pd", "8e", 0.25, 0.4276, 0.25], ["Pd", "8f", 0, 0.1953, 0.0148], ["Si", "4a", 0, 0, 0], ["Si", "8e", 0.25, 0.2702, 0.25]], "relaxed_in": "r²SCAN", "starting_structure": "a guess, made by putting other elements into a known structure and scaling its cell"}, "values": {"plasma_frequency_eV": 3.38, "rms_fermi_velocity_1e5_m_per_s": 4.09, "resistivity_times_mean_free_path_1e-16_ohm_m2": 19.8, "lowest_plasma_frequency_eV": 3.26, "highest_plasma_frequency_eV": 3.54, "resistivity_times_mean_free_path_along_best_axis_1e-16_ohm_m2": 18.3, "resistivity_times_mean_free_path_along_worst_axis_1e-16_ohm_m2": 21.5}, "ground_state": {"method": "r²SCAN", "program": "dft", "energy_above_hull_meV_per_atom": 135, "magnetic_order": "none"}, "notes_on_the_results": {"notes": ["The plasma frequency is 3.54 eV along c, 3.33 along a and 3.26 along b, with a root mean square of 3.38. On their own k-mesh, these sums have 0.48 states per eV and atom at the Fermi level.", "The resistivity times λ is 18.3 × 10⁻¹⁶ Ω m² along c, 19.7 along b and 21.5 along a, with a harmonic mean of 19.8."]}, "run_times": {"this_property": ["r²SCAN single point with band energies, 11 runs (18 atoms, 144 k-points): from 16 s (bands at 50 k-points) to 93 s (bands at 665 k-points) on 16 vCPUs, summing to 7.3 min.", "BoltzTraP2, band interpolation and Boltzmann transport, 5 runs (18 atoms): from 4 s (7 bands, 50 irreducible k-points) to 29 s (7 bands, 1,994 irreducible k-points) on 4 vCPUs (AMD EPYC), summing to 52 s.", "Together these used 2.0 vCPU-hours."]}}